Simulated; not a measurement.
{"material": "P6₃/mmc Ho(10-11) on P3₂21 CaIr₂P₂(10-10)", "family": "metals on semiconductors and insulators", "design": {"substrate": "CaIr2P2", "film": "Ho", "fit": 1}, "method": "One abrupt interface between two stoichiometric slabs in vacuum, at 0 K, with the film strained to the substrate. Each crystal was relaxed beforehand in r²SCAN+rVV10 in VASP. The learned potential PET-MAD ranked its faces and endings, and with D3 chose the arrangement, and but for a ferromagnet set the film's thinning and inner displacements and each slab's far face, which DFT holds as they are. r²SCAN+rVV10 in our DFT code (PAW, 480 eV, dipole correction) relaxed up to 6 Å on each side of the interface, and the same atoms of each slab alone, for up to three pairs of endings. The values are those of the pair with the highest work of separation less what its two cuts cost in the potential. Band edges are those of the unstrained bulk crystals in HSE06, plus any spin–orbit shift from r²SCAN in VASP, lined up by the atoms' potentials in each slab's middle, and followed to the interface along any field there.", "check_against_measurements": {"summary": "The barriers were compared with published measurements on 249 pairs, whatever face was measured and with a pair's two barriers related by its measured gap, and were 0.45 eV off for electrons and 0.53 for holes (root mean square), with the largest misses on wide gaps. Their differences between two substrates under one metal beat predicting none, though for electrons only narrowly without the gaps of over 5 eV, but those between two metals on one substrate didn't: they were 0.44 eV off against 0.38, though 70% of those measured at 0.2 eV or more had the right sign. The works were compared with those of 62 pairs, mostly from liquid drops on ceramics or glass and then raised by 28% (the median by which the solid metals' calculated surface energies exceed their liquids' measured surface tensions), and were 0.76 J/m² too high on average, most of all on nitrides, SiC and diamond, and their differences were worse than predicting none (1.04 against 0.54 J/m²). The dipole is unchecked. Where two metals' barriers were calculated to differ by 0.65 eV or more, the measured difference was typically a third of that, so a ranking of metals is the calculation's, and may not hold in real contacts. The 25 electron barriers that were calculated at 0.6 eV or less, with 1.5 eV or more for holes, were 0.5 eV too low on average. About a fifth of the library was added after this comparison: most of its magnets, ordered alloys and semimetals, every crystal of over 24 atoms, and those with Pr, Nd or a noble gas. Eleven electron barriers with those metals, seven of them Cr's, were then 0.77 eV off, or 0.43 without Cr on BN, which was 2.2 eV too low. Three more were stopped unfinished.", "properties": {"electron barrier": {"bar": "missed, with an error in a change of substrate of 0.63 eV, against a bar of 0.40 and 1.31 for predicting no change", "least_change_taken_as_resolved": "0.65 eV"}, "hole barrier": {"bar": "missed, with an error in a change of substrate of 0.80 eV, against a bar of 0.40 and 1.71 for predicting no change", "least_change_taken_as_resolved": "0.8 eV"}}, "failed": {"a barrier's change between two metals on one substrate": "an error of 0.44 eV, against a bar of 0.40 and 0.38 for predicting no change", "work of separation": "an error in a change of 1.04 J/m², against a bar of 0.45 and 0.54 for predicting no change"}}, "warnings": ["The 4f electrons of Ho are held in the core, as for a trivalent atom.", "Nothing tests whether the two crystals would react, or whether this interface could be grown. Other faces, endings or oxygen contents can give very different values."], "caution": "Some of these results are doubtful; see the notes after them.", "substrate": {"formula": "CaIr2P2", "space_group": "P3_221", "lattice_lengths_A": [6.59, 6.59, 7.04], "face": "(10-10)", "cells_in_the_ending": 1, "outer_planes_before_relaxing": "Ir, Ca at 0.7 Å, P at 1.0 Å, P at 1.7 Å", "hse06_gap_eV": 0.67, "spin_orbit_coupling_included": true, "bare_ionisation_energy_eV": 3.65, "bare_electron_affinity_eV": 2.97}, "film": {"formula": "Ho", "space_group": "P6_3/mmc", "lattice_lengths_A": [3.595, 3.595, 5.544], "face": "(10-11)", "cells_in_the_ending": 1, "outer_planes_before_relaxing": "Ho, Ho at 0.5 Å, Ho at 2.7 Å", "bare_work_function_eV": 3.28}, "fit": "4 cells of Ho(10-11) on 2 of CaIr₂P₂(10-10), with [1-210] along [0001], in 92.8 Å² and 160 atoms; the film is strained by +3.6% and −2.1% in the plane and −0.6% along its normal", "values": {"electron_barrier_eV": 0.39, "hole_barrier_eV": 0.28, "work_of_separation_J_per_m2": 2.95, "shortest_distance_across_A": 2.65, "interface_dipole_eV": -0.09}, "standard_errors": {}, "definitions": {"electron_barrier_eV": "The substrate's conduction edge less the Fermi level.", "hole_barrier_eV": "The Fermi level less the substrate's valence edge.", "work_of_separation_J_per_m2": "The energy to part the interface into two relaxed slabs, with the film still strained.", "shortest_distance_across_A": "The shortest distance between an atom of the substrate and one of the film.", "interface_dipole_eV": "How far joining raises the film's levels against the substrate's, from where a common vacuum level puts them."}, "search": ["the learned potential PET-MAD, with D3's dispersion, relaxed 32 placings, and has a work of separation of 3.02 J/m² for this one", "CaIr₂P₂ ends, before relaxing and in one cell of its face, in Ir, Ca at 0.7 Å, P at 1.0 Å, P at 1.7 Å", "Ho ends, before relaxing and in one cell of its face, in Ho, Ho at 0.5 Å, Ho at 2.7 Å", "the potential has no spin, and was given Y in place of Ho"], "other_endings": [], "bonding": "shortest distance across 2.65 Å (Ho–Ir, the film's atom first); contacts within 1.17 times their covalent radii and 0.7 Å of both atoms' shortest: Ho–Ir 12.9 per nm² at 2.65–3.21 Å, Ho–P 15.1 per nm² at 2.68–3.32 Å, Ho–Ca 4.3 per nm² at 3.15–3.33 Å", "structure": {"cell_A": [[0.0, 7.04, 0.0], [-13.179, 0.0, 0.0], [0.0, 0.0, 50.4]], "symbols": "Ir Ca P P Ir P Ca Ir Ir P Ir P P Ca Ir Ir Ca P P Ir P Ca Ir Ir P Ir P P Ca Ir Ir Ca P P Ir P Ca Ir Ir P Ir P P Ca Ir Ir Ca P P Ir P Ca Ir Ir P Ir P P Ca Ir Ir Ca P P Ir P Ca Ir Ir P Ir P P Ca Ir Ir Ca P P Ir P Ca Ir Ir P Ir P P Ca Ir Ir Ca P P Ir P Ca Ir Ir P Ir P P Ca Ir Ir Ca P P Ir P Ca Ir Ir P Ir P P Ca Ir Ho Ho Ho Ho Ho Ho Ho Ho Ho Ho Ho Ho Ho Ho Ho Ho Ho Ho Ho Ho Ho Ho Ho Ho Ho Ho Ho Ho Ho Ho Ho Ho Ho Ho Ho Ho Ho Ho Ho Ho", "substrate_atoms": 120, "positions_from_the_learned_potential_A": [[-4.61, 5.87, 7.6], [-1.96, 6.99, 8.26], [-3.41, 4.25, 8.42], [-4.72, 0.38, 9.06], [-3.66, 2.34, 9.67], [-1.34, 2.69, 9.56], [-5.77, 4.68, 10.23], [-2.27, 4.68, 10.45], [-6.42, 1.18, 10.39], [-1.35, 6.74, 11.05], [-3.68, 7.04, 11.2], [-4.74, 2.03, 11.69], [-3.66, 4.99, 12.31], [-1.91, 2.37, 12.54], [-1.7, 5.87, 13.14], [-4.99, 3.52, 13.32], [-5.28, 0.0, 13.82], [-0.36, 4.39, 14.14], [-1.5, 0.3, 14.8], [-0.45, 2.35, 15.31], [-4.73, 2.65, 15.43], [-2.61, 4.69, 16.08], [-5.69, 4.69, 16.08], [-3.19, 1.17, 16.08], [-4.73, 6.74, 16.74], [-0.45, 0.0, 16.86], [-1.5, 2.05, 17.36], [-0.36, 5.0, 18.02], [-5.28, 2.35, 18.34], [-4.99, 5.87, 18.85], [-1.7, 3.52, 19.03], [-1.99, 0.0, 19.53], [-3.65, 4.39, 19.85], [-4.79, 0.3, 20.51], [-3.74, 2.35, 21.01], [-1.44, 2.65, 21.13], [-5.9, 4.69, 21.79], [-2.4, 4.69, 21.79], [-6.49, 1.17, 21.79], [-1.44, 6.74, 22.45], [-3.74, 0.0, 22.57], [-4.79, 2.05, 23.07], [-3.65, 5.0, 23.73], [-1.99, 2.35, 24.05], [-1.7, 5.87, 24.55], [-4.94, 3.51, 24.75], [-5.12, 6.98, 25.45], [-0.42, 4.35, 25.56], [-1.59, 0.29, 26.28], [-0.44, 2.3, 26.75], [-4.61, 2.62, 26.85], [-2.48, 4.72, 27.64], [-5.66, 4.68, 27.51], [-3.2, 1.13, 27.76], [-4.77, 6.64, 28.67], [-0.4, 7.02, 28.31], [-1.37, 2.04, 28.92], [-0.01, 5.08, 29.62], [-6.08, 2.29, 29.16], [-1.45, 3.45, 30.7], [-11.2, 5.87, 7.6], [-8.55, 6.99, 8.26], [-10.0, 4.25, 8.42], [-11.31, 0.38, 9.06], [-10.25, 2.34, 9.67], [-7.93, 2.69, 9.56], [-12.36, 4.68, 10.23], [-8.86, 4.68, 10.45], [-13.01, 1.18, 10.39], [-7.94, 6.74, 11.05], [-10.27, 7.04, 11.2], [-11.33, 2.03, 11.69], [-10.25, 4.99, 12.31], [-8.5, 2.37, 12.54], [-8.29, 5.87, 13.14], [-11.58, 3.52, 13.32], [-11.87, 0.0, 13.82], [-6.95, 4.39, 14.14], [-8.09, 0.3, 14.8], [-7.04, 2.35, 15.31], [-11.32, 2.65, 15.43], [-9.2, 4.69, 16.08], [-12.28, 4.69, 16.08], [-9.78, 1.17, 16.08], [-11.32, 6.74, 16.74], [-7.04, 0.0, 16.86], [-8.09, 2.05, 17.36], [-6.95, 5.0, 18.02], [-11.87, 2.35, 18.34], [-11.58, 5.87, 18.85], [-8.29, 3.52, 19.03], [-8.58, 0.0, 19.53], [-10.24, 4.39, 19.85], [-11.38, 0.3, 20.51], [-10.33, 2.35, 21.01], [-8.03, 2.65, 21.13], [-12.49, 4.69, 21.79], [-8.99, 4.69, 21.79], [-13.08, 1.17, 21.79], [-8.03, 6.74, 22.45], [-10.33, 0.0, 22.57], [-11.38, 2.05, 23.07], [-10.24, 5.0, 23.73], [-8.58, 2.35, 24.05], [-8.29, 5.87, 24.55], [-11.61, 3.54, 24.7], [-11.93, 7.01, 25.22], [-6.91, 4.39, 25.52], [-8.03, 0.3, 26.19], [-6.93, 2.26, 26.46], [-11.27, 2.58, 26.72], [-9.08, 4.52, 27.36], [-12.2, 4.67, 27.38], [-9.68, 1.18, 27.48], [-11.29, 6.67, 28.06], [-7.26, 6.94, 28.35], [-8.74, 1.32, 29.72], [-6.95, 4.91, 29.56], [-11.64, 2.54, 29.4], [-8.67, 3.57, 30.39], [-0.5, 2.95, 42.8], [-4.03, 2.96, 42.4], [-2.03, 1.2, 40.2], [-5.56, 1.2, 39.74], [-3.59, 2.96, 37.38], [-0.56, 1.2, 36.93], [-5.0, 1.18, 34.45], [-2.02, 2.81, 33.72], [-0.32, 0.54, 31.35], [-3.49, 1.29, 30.83], [-7.09, 4.71, 42.8], [-10.62, 4.72, 42.4], [-8.62, 2.96, 40.2], [-12.15, 2.96, 39.74], [-10.18, 4.72, 37.38], [-7.15, 2.96, 36.93], [-11.7, 2.91, 34.97], [-8.94, 4.78, 33.94], [-6.69, 3.25, 32.16], [-10.08, 1.73, 32.16], [-0.5, 6.47, 42.8], [-4.03, 6.48, 42.4], [-2.03, 4.72, 40.2], [-5.56, 4.72, 39.74], [-3.59, 6.48, 37.38], [-0.56, 4.72, 36.93], [-5.21, 4.8, 34.59], [-2.06, 6.27, 34.01], [-12.53, 4.34, 32.25], [-3.87, 4.84, 31.0], [-7.09, 1.19, 42.8], [-10.62, 1.2, 42.4], [-8.62, 6.48, 40.2], [-12.15, 6.48, 39.74], [-10.18, 1.2, 37.38], [-7.15, 6.48, 36.93], [-11.74, 6.61, 34.56], [-8.42, 1.2, 34.56], [-6.92, 6.81, 31.55], [-10.2, 5.94, 30.38]], "relaxed_positions_A": [[-4.61, 5.87, 7.6], [-1.96, 6.99, 8.26], [-3.41, 4.25, 8.42], [-4.72, 0.38, 9.06], [-3.66, 2.34, 9.67], [-1.34, 2.69, 9.56], [-5.77, 4.68, 10.23], [-2.27, 4.68, 10.45], [-6.42, 1.18, 10.39], [-1.35, 6.74, 11.05], [-3.68, 7.04, 11.2], [-4.74, 2.03, 11.69], [-3.66, 4.99, 12.31], [-1.91, 2.37, 12.54], [-1.7, 5.87, 13.14], [-4.99, 3.52, 13.32], [-5.28, 0.0, 13.82], [-0.36, 4.39, 14.14], [-1.5, 0.3, 14.8], [-0.45, 2.35, 15.31], [-4.73, 2.65, 15.43], [-2.61, 4.69, 16.08], [-5.69, 4.69, 16.08], [-3.19, 1.17, 16.08], [-4.73, 6.74, 16.74], [-0.45, 0.0, 16.86], [-1.5, 2.05, 17.36], [-0.36, 5.0, 18.02], [-5.28, 2.35, 18.34], [-4.99, 5.87, 18.85], [-1.7, 3.52, 19.03], [-1.99, 0.0, 19.53], [-3.65, 4.39, 19.85], [-4.79, 0.3, 20.51], [-3.74, 2.35, 21.01], [-1.44, 2.65, 21.13], [-5.9, 4.69, 21.79], [-2.4, 4.69, 21.79], [-6.49, 1.17, 21.79], [-1.44, 6.74, 22.45], [-3.74, 0.0, 22.57], [-4.79, 2.05, 23.07], [-3.65, 5.0, 23.73], [-1.99, 2.35, 24.05], [-1.7, 5.87, 24.55], [-4.95, 3.51, 24.75], [-5.18, 7.0, 25.42], [-0.38, 4.36, 25.55], [-1.63, 0.31, 26.29], [-0.45, 2.32, 26.77], [-4.7, 2.65, 26.86], [-2.52, 4.7, 27.56], [-5.74, 4.69, 27.59], [-3.25, 1.15, 27.73], [-4.79, 6.64, 28.67], [-0.39, 7.05, 28.33], [-1.45, 2.03, 28.9], [-0.11, 5.11, 29.61], [-6.13, 2.27, 29.19], [-1.51, 3.44, 30.67], [-11.2, 5.87, 7.6], [-8.55, 6.99, 8.26], [-10.0, 4.25, 8.42], [-11.31, 0.38, 9.06], [-10.25, 2.34, 9.67], [-7.93, 2.69, 9.56], [-12.36, 4.68, 10.23], [-8.86, 4.68, 10.45], [-13.01, 1.18, 10.39], [-7.94, 6.74, 11.05], [-10.27, 7.04, 11.2], [-11.33, 2.03, 11.69], [-10.25, 4.99, 12.31], [-8.5, 2.37, 12.54], [-8.29, 5.87, 13.14], [-11.58, 3.52, 13.32], [-11.87, 0.0, 13.82], [-6.95, 4.39, 14.14], [-8.09, 0.3, 14.8], [-7.04, 2.35, 15.31], [-11.32, 2.65, 15.43], [-9.2, 4.69, 16.08], [-12.28, 4.69, 16.08], [-9.78, 1.17, 16.08], [-11.32, 6.74, 16.74], [-7.04, 0.0, 16.86], [-8.09, 2.05, 17.36], [-6.95, 5.0, 18.02], [-11.87, 2.35, 18.34], [-11.58, 5.87, 18.85], [-8.29, 3.52, 19.03], [-8.58, 0.0, 19.53], [-10.24, 4.39, 19.85], [-11.38, 0.3, 20.51], [-10.33, 2.35, 21.01], [-8.03, 2.65, 21.13], [-12.49, 4.69, 21.79], [-8.99, 4.69, 21.79], [-13.08, 1.17, 21.79], [-8.03, 6.74, 22.45], [-10.33, 0.0, 22.57], [-11.38, 2.05, 23.07], [-10.24, 5.0, 23.73], [-8.58, 2.35, 24.05], [-8.29, 5.87, 24.55], [-11.59, 3.52, 24.71], [-12.01, 7.04, 25.1], [-6.9, 4.39, 25.55], [-8.06, 0.28, 26.21], [-7.0, 2.23, 26.53], [-11.27, 2.6, 26.75], [-9.06, 4.45, 27.41], [-12.23, 4.68, 27.45], [-9.69, 1.15, 27.56], [-11.36, 6.72, 27.84], [-7.3, 6.94, 28.38], [-8.81, 1.42, 29.81], [-7.02, 4.91, 29.63], [-11.69, 2.54, 29.44], [-8.79, 3.72, 30.67], [-0.56, 2.91, 42.5], [-4.1, 2.91, 42.1], [-2.09, 1.15, 39.9], [-5.63, 1.15, 39.44], [-3.66, 2.91, 37.08], [-0.62, 1.15, 36.63], [-5.11, 1.08, 34.34], [-2.16, 2.81, 33.61], [-0.43, 0.58, 31.32], [-3.6, 1.27, 30.86], [-7.15, 4.67, 42.5], [-10.69, 4.67, 42.1], [-8.68, 2.91, 39.9], [-12.22, 2.91, 39.44], [-10.24, 4.67, 37.08], [-7.21, 2.91, 36.63], [-11.84, 2.88, 34.8], [-9.13, 4.77, 33.56], [-6.65, 3.22, 32.15], [-10.28, 1.65, 32.16], [-0.56, 6.43, 42.5], [-4.1, 6.43, 42.1], [-2.09, 4.67, 39.9], [-5.63, 4.67, 39.44], [-3.66, 6.43, 37.08], [-0.62, 4.67, 36.63], [-5.3, 4.75, 34.49], [-2.19, 6.22, 33.87], [-12.62, 4.37, 32.2], [-3.94, 4.85, 30.9], [-7.15, 1.15, 42.5], [-10.69, 1.15, 42.1], [-8.68, 6.43, 39.9], [-12.22, 6.43, 39.44], [-10.24, 1.15, 37.08], [-7.21, 6.43, 36.63], [-11.89, 6.59, 34.47], [-8.53, 1.17, 34.39], [-7.04, 6.76, 31.57], [-10.3, 6.05, 30.23]], "largest_force_eV_per_A": 0.069}, "notes_on_the_results": {"known_limit": "An outer plane is only partly filled on CaIr₂P₂(10-10) (which keeps Ir of a plane of Ir₂). Such a face's bare levels may be far from a real surface's, and so may the line-up where the crystals hardly bond. Against measurements of liquid metals on crystals with a gap, this method's works of separation did worse than predicting no change. They are those of ideal, clean faces, and can be many times the measured ones, above all on diamond, SiC and nitrides. Where our DFT code holds a lanthanide's 4f shell in the core, it uses pslibrary's PAW files with an added f projector. That projector was set by agreement with VASP, so a repeat in VASP isn't wholly independent.", "warnings": ["Alone, the slab of CaIr₂P₂ has states deep in its gap, as a face that isn't fully reconstructed does. Its bare levels, the dipole and the work may therefore be far from a real surface's.", "The interface has rearranged, moving an atom of P in CaIr₂P₂ by 1.4 Å and an atom of Ho in Ho by 1.6 Å. The work includes that, and another search could end elsewhere."]}, "run_times": ["structure search with the learned potential PET-MAD and D3 (160 atoms): 310 s on 16 vCPUs (AMD EPYC).", "r²SCAN+rVV10 potentials and edges of a bulk crystal in our DFT code (15 atoms): 7 s on 16 vCPUs (AMD EPYC).", "HSE06 band edges of a bulk crystal in our DFT code (15 atoms): 17 s on 60 vCPUs (AMD EPYC).", "r²SCAN+rVV10 relaxation of a slab in our DFT code, 3 runs (40 to 160 atoms): 91 to 934 s each on 16 vCPUs (AMD EPYC).", "r²SCAN+rVV10 single point of a slab in our DFT code, 2 runs (120 to 160 atoms): 238 to 615 s each on 60 vCPUs (AMD EPYC).", "r²SCAN+rVV10 single point of a slab in our DFT code (40 atoms): 67 s on 16 vCPUs (AMD EPYC)."]}